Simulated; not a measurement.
{"series": "Pairs of C on a site of O with a defect on a site of In in bixbyite In2O3, at the charge +4", "what_changes": "the partner", "about": "These values are gathered from the members' own records, and the series may have further members that aren't given here. A pair of members is compared in the methods that have both. The methods disagree on it if two put it in opposite orders, each by more than any stated margin, and it's otherwise too close to tell if one is within that margin. Signs are counted likewise. A percentage is null where the mean size is within the margin. Agreement between methods doesn't show that they're right.", "quantities": [{"quantity": "the relaxation volume with the Fermi level tied to the conduction band's edge, in Å³", "methods_and_checks": ["Plane-wave PAW DFT, from supercells' stresses, with each method on its own lattice. Against measurements, and as a share of their mean size, HSE06 missed the volumes of 12 dopants in Si, Ge, GaAs and diamond by 20% on average, the pressure shifts of 16 levels in Si, Ge, GaAs and InP by 19%, and the traceless dipoles of 6 defects in Si and diamond by 26%, with every clear sign right. Most of those levels' shifts are largely the band's own. No other host was checked, and so no oxide or nitride."], "members": [{"member": "Al on a site of In", "note": "This volume probably depends on the supercell.", "HSE06": 39.1, "DD-r²SCAN": 37.0, "r²SCAN": 37.2}, {"member": "Ga on a site of In", "note": "This volume probably depends on the supercell.", "HSE06": 41.3, "DD-r²SCAN": 39.1, "r²SCAN": 39.2}], "agreement": {"margin": 0.7, "all methods": {"on_each_member's_sign": {"agree": 2, "disagree": 0}, "on_each_pair's_order": {"agree": 1, "disagree": 0}}, "DD-r²SCAN against HSE06": {"on_each_member's_sign": {"agree": 2, "disagree": 0}, "on_each_pair's_order": {"agree": 1, "disagree": 0}, "mean_difference": -2.15, "mean_absolute_difference_as_percent_of_the_mean_size": 5.3, "mean_absolute_difference_in_changes_between_members_as_percent_of_their_mean_size": 4.5}, "r²SCAN against HSE06": {"on_each_member's_sign": {"agree": 2, "disagree": 0}, "on_each_pair's_order": {"agree": 1, "disagree": 0}, "mean_difference": -2.0, "mean_absolute_difference_as_percent_of_the_mean_size": 5.0, "mean_absolute_difference_in_changes_between_members_as_percent_of_their_mean_size": 9.1}}}]}